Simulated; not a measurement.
{"property": "structure and energy of a dislocation's core", "host": "SiC", "host_structure": "zinc-blende", "dislocation": "perfect 60° dislocation", "burgers_vector": "1/2⟨110⟩, 3.08 Å long", "line": "⟨110⟩", "glide_plane": "{111}", "form": "Si core: glide set, with a 5/7 ring and its core atoms paired along the line; C core: glide set, with a 5/7 ring and a single period (rings as seen along the line)", "series": "The perfect 60° dislocation by host and by form, and the dislocations of 3C-SiC.", "cell": "A periodic cell of 288 atoms, 6.2 Å long along the line, has two straight dislocations of opposite sign. Each lies 15 Å from the nearest other, and the cell was strained to cancel its mean stress, except along the line. They were begun undissociated, and the cell is too small for widely split partials. The two cores are chemically unlike.", "method": "Plane-wave PAW DFT, at 0 K, with no vibrations or spin–orbit coupling. Every run has a cutoff of 330 eV (the middle of its fade, and below the program's default for many elements) and Gaussian smearing of 0.01 eV. r²SCAN relaxed the structures, at its own lattice. The values in HSE06 and a dielectric-dependent r²SCAN hybrid (15.3% exact exchange, which is 1/ε∞ in r²SCAN) are single points on those. Each supercell's energy follows the DFT code's search for lower electronic states, magnetic ones included. Forces are under 0.005 eV/Å on a 1×1×2 k-mesh that is shifted by a quarter step. The final energies and bands are on Γ-centred meshes, of 1×1×6 in r²SCAN, and 1×1×4 in HSE06 and the dielectric-dependent r²SCAN hybrid.", "search": "Classical potentials, fitted to other crystals of this sort or to this one, relaxed 9527 starts from elasticity, some after heating. DFT relaxed 4 of their low or well-known forms. The learned potential PET-MAD then relaxed 320 random leaps from the lowest, and DFT relaxed 2 of its other forms. Only neutral, stoichiometric cells of this period were tried.", "definition": "Energies are for each Å of one dislocation, as the mean of the two. The excess is over the same atoms in the perfect crystal, and depends on this cell. The core's energy is that less the array's anisotropic elastic energy, such that a lone dipole of width d along x has 2 E_core + 2 K ln(d/b). So it depends on the choice of b as the core's radius. The excess volume is the cell's over the crystal's for the same atoms, at the crystal's length along the line. Forms are compared by the core's energy, with r²SCAN's elastic energies in every method.", "known_errors": "This kind of calculation missed its check against measurements. Only 4 of 11 HSE06 level depths were within a factor of 1.5 (median error 61%), and those of partials in CdTe, ZnSe and GaN, which charge each other in these cells, were 680–850% too deep. r²SCAN matched 9 of 11 imaged forms, no better than guessing, missing AlN's edge and GaN's mixed core. Two spacings in CdTe were 1% and 11% too wide. Energies and bond lengths are unchecked. For the lowest forms of 12 partials and Lomer dislocations, a cell with 1.8 times the atoms changed the core's energy by 0.005 eV/Å (2%) on average, and the array's HSE06 gap by 0.05 eV (5%). Split and metallic cores can change several times as much. In 19 random cases, twice as many leaps from another seed found a lower form twice, by up to 0.015 eV/Å (4%), and once missed the first search's, by 0.07 eV/Å (12%). In 58 tests of r²SCAN, PBEsol and RPBE on small cells, these settings gave forces within 0.5% of those at 600 eV with the default cores.", "excess_energy_eV_per_ang": {"r²SCAN": 2.444, "HSE06": 2.442, "dielectric-dependent r²SCAN hybrid": 2.514}, "in_r²SCAN": {"core_energy_eV_per_ang": 0.916, "elastic_energy_eV_per_ang": 1.528, "prefactor_K_eV_per_ang": 1.076, "excess_volume_ang3_per_ang": 1.8, "crystal": {"lattice_ang": {"a": 4.356}, "stiffness_GPa": {"C11": 413, "C12": 134, "C44": 260}}}, "forms": {"energy_over_r²SCAN's_lowest_form_eV_per_ang": {"Si core: glide set, with a 5/7 ring and its core atoms paired along the line; C core: glide set, with a 5/7 ring and a single period (rings as seen along the line)": {"r²SCAN": 0.0, "HSE06": 0.0, "dielectric-dependent r²SCAN hybrid": 0.0}, "Si core: glide set, with a 5/7 ring and its core atoms paired along the line; C core: another bonding, which relaxed from the start 'glide set, with a 5/7 ring and its core atoms paired along the line' (rings as seen along the line)": {"r²SCAN": 0.017, "HSE06": -0.002, "dielectric-dependent r²SCAN hybrid": 0.016}, "another bonding, which relaxed from the start 'shuffle set, with a fivefold column'": {"r²SCAN": 0.353, "HSE06": 0.392, "dielectric-dependent r²SCAN hybrid": 0.362}}}, "Kohn_Sham_levels": {"about": "In eV above the perfect crystal's valence edge, as the potential at the atoms farthest from the cores places it, and at the mesh's k-points. Each lowest_empty_level includes any fall that r²SCAN finds on a mesh with 3×3 points across the line, which catches valleys away from Γ. They include the shifts from the array's strain. Where has_gap is false, bands overlap or are partly filled. bands has up to four filled and four empty ones that reach into the gap (in a magnetic cell each is one spin's), each as its lowest and highest level, its filling, and at its end nearest mid-gap its shares within 2.3 bonds of the Si core and the C core (where an even spread gives 0.11).", "r²SCAN": {"crystal's_gap": 1.72, "highest_filled_level": 0.94, "lowest_empty_level": 1.57, "has_gap": true, "sum_of_the_moments'_sizes_muB": 1.08}, "HSE06": {"crystal's_gap": 2.23, "highest_filled_level": 1.04, "lowest_empty_level": 2.08, "has_gap": true, "sum_of_the_moments'_sizes_muB": 1.16, "bands": [[0.36, 0.7, 1.0, 0.0, 0.89], [0.36, 0.7, 1.0, 0.0, 0.89], [0.41, 1.03, 1.0, 0.9, 0.0], [0.41, 1.04, 1.0, 0.9, 0.0], [2.08, 2.58, 0.0, 0.09, 0.1], [2.08, 2.58, 0.0, 0.09, 0.1]]}, "dielectric-dependent r²SCAN hybrid": {"crystal's_gap": 2.6, "highest_filled_level": 1.05, "lowest_empty_level": 2.45, "has_gap": true, "sum_of_the_moments'_sizes_muB": 1.26}}, "structure_in_r²SCAN": {"about": "z is along the line, and y normal to {111}. The atoms nearest to a core are given as element, x, y and z in Å from its middle, and Löwdin charge in e (less the cell's mean). Atoms count as bonded within 1.2 times the crystal's bond, and like ones that share no unlike neighbour within 1.22 times their covalent radii's sum and 1.4 bonds (1.5 if both lack a neighbour). A core is named after the element of most of its oddly bonded atoms.", "cell_ang": [[14.61, -15.19, -0.76], [17.43, 15.19, 0.44], [0.0, 0.0, 6.16]], "Si core": {"period_ang": 6.16, "in_6.16_ang_of_line": {"rings_of_3_4_5_or_7_atoms": {"5": 5, "7": 6}, "atoms_without_their_four_usual_neighbours": {"Si bonded to 2 C and 2 Si": 2, "Si bonded to 3 C and 1 Si": 2}}, "shortest_and_longest_bonds_ang": {"Si–C": [1.81, 2.15], "Si–Si": [2.22, 2.42]}, "least_and_greatest_bond_angle_deg": [82, 141], "least_and_greatest_Voronoi_volume_percent_over_the_crystal's": [-9.1, 25.5], "electron's_potential_energy_around_it_over_the_far_atoms'_eV": -0.02, "atoms": ["Si -0.47 1.32 5.07 0.46", "Si -0.47 1.34 1.33 0.48", "Si 1.62 1.13 2.31 0.75", "C -1.95 0.33 4.76 -1.03", "C -1.96 0.37 1.70 -1.03", "Si -1.39 -1.46 1.91 0.99", "C -0.31 -2.00 0.44 -0.95", "Si -1.39 -1.48 4.98 0.99", "Si 1.71 1.10 5.38 0.79", "C -0.31 -2.01 3.52 -0.95", "Si 1.77 -1.51 3.72 0.99", "Si 1.78 -1.50 0.65 0.98", "C 2.36 0.32 3.81 -1.03", "C 2.37 0.33 0.76 -1.03", "Si -2.86 0.99 3.19 1.07", "Si -2.89 0.97 0.11 1.05", "C -0.63 3.06 4.46 -1.08", "C -0.64 3.16 1.37 -1.08", "C 2.61 -2.21 5.28 -1.00", "C 2.61 -2.21 2.20 -1.00", "C 1.92 2.95 5.67 -1.06", "C 1.91 2.96 2.59 -1.06"]}, "C core": {"period_ang": 3.08, "in_6.16_ang_of_line": {"rings_of_3_4_5_or_7_atoms": {"5": 2, "7": 6}, "atoms_without_their_four_usual_neighbours": {"C bonded to 1 C and 2 Si": 2, "C bonded to 1 C and 3 Si": 2}}, "shortest_and_longest_bonds_ang": {"Si–C": [1.81, 2.04], "C–C": [1.48, 1.48]}, "least_and_greatest_bond_angle_deg": [97, 142], "least_and_greatest_Voronoi_volume_percent_over_the_crystal's": [-11.2, 14.0], "electron's_potential_energy_around_it_over_the_far_atoms'_eV": -0.1, "atoms": ["C 0.42 -0.15 5.82 -0.57", "C 0.42 -0.15 2.74 -0.57", "C -1.01 -0.03 2.38 -0.72", "C -1.01 -0.03 5.46 -0.72", "Si -1.74 0.79 3.93 1.04", "Si -1.74 0.79 0.85 1.04", "Si 0.86 -1.88 3.31 1.07", "Si 0.86 -1.88 0.23 1.07", "Si 1.98 0.80 5.85 1.02", "Si 1.98 0.80 2.77 1.02", "Si -1.57 -1.85 2.10 1.08", "Si -1.57 -1.85 5.18 1.08", "C -0.81 -2.53 3.60 -1.09", "C -0.81 -2.53 0.52 -1.09", "C -1.31 2.68 3.98 -0.99", "C -1.31 2.68 0.90 -0.99", "C 2.98 0.18 1.30 -1.02", "C 2.98 0.18 4.38 -1.02", "C 1.73 -2.47 4.84 -1.07", "C 1.73 -2.47 1.76 -1.07", "C 1.65 2.68 5.72 -1.00", "C 1.65 2.68 2.64 -1.00", "Si 0.64 3.27 4.12 0.99", "Si 0.64 3.27 1.04 0.99"]}}, "run_times": ["r²SCAN relaxations of a clean dipole's atoms and cell, in the DFT code, 3 runs (288 atoms): 1,014 to 1,553 s each on 8 vCPUs (AMD EPYC).", "r²SCAN band edges of a clean dipole, in the DFT code, 2 runs (288 atoms): 49 to 70 s each on 16 vCPUs (AMD EPYC).", "r²SCAN band edges of a clean dipole, in the DFT code (288 atoms): 21 s on one H200.", "r²SCAN single point of a clean dipole, with a search for lower electronic states, in the DFT code (288 atoms): 408 s on 8 vCPUs (AMD EPYC).", "HSE06 single point of a clean dipole, with a search for lower electronic states, in the DFT code (288 atoms): 25 s on one H200.", "dielectric-dependent r²SCAN hybrid single point of a clean dipole, with a search for lower electronic states, in the DFT code (288 atoms): 25 s on one H200.", "a search for other forms of the cores, with the learned potential PET-MAD, 2 runs (288 atoms): 503 to 779 s each on 16 vCPUs (AMD EPYC, Intel Xeon).", "r²SCAN single point of the perfect supercell, with a search for lower electronic states, in the DFT code (288 atoms): 140 s on 8 vCPUs (AMD EPYC).", "HSE06 single point of the perfect supercell, with a search for lower electronic states, in the DFT code (288 atoms): 17 s on one H100.", "dielectric-dependent r²SCAN hybrid single point of the perfect supercell, with a search for lower electronic states, in the DFT code (288 atoms): 25 s on one H200."]}